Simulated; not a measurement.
{"material": "amorphous Si₇₆Ta₁₉Ti₅ oxide", "family": "silicate, aluminate and oxynitride glasses", "design": {"Al": 0, "Mg": 0, "Sr": 0, "La": 0, "Y": 0, "Sc": 0, "Ta": 19, "Ti": 5, "nitrogen": 0}, "nominal_atomic_percent": {"Si": 24.56, "Ta": 6.14, "Ti": 1.62, "O": 67.69}, "method": "One small cell of this glass, which a learned potential quenched from the melt. r²SCAN in the DFT code relaxed the atoms without spin, in a cell whose volume the potential had set, and HSE06 was run on the result. A gap lies between a cell's highest filled and lowest empty levels at Γ, so tail and defect states count. The formation energy is from the elements' crystals and O₂ and N₂ molecules, with no correction. The quench is many orders of magnitude faster than any real melt's, and the glass has no hydrogen or pores, so a deposited film may be denser or lighter. This composition may crystallise or unmix when it is really melted.", "check_against_measurements": "None of these values has been checked against measurements.", "atoms_in_the_cell": {"O": 55, "Si": 19, "Ta": 6, "Ti": 1}, "shows_crystalline_order": false, "formation_energy_ev_per_atom": -2.947, "r2scan_gap_ev": 4.299, "hse06_gap_ev": 5.488, "relaxation": {"converged": true, "steps": 8, "energy_change_ev": -0.184, "largest_force_left_ev_per_angstrom": 0.043}, "structure_from_the_learned_potential": {"cubic_cell_side_angstrom": 10.834, "positions_angstrom": {"O": [[4.333, 4.258, 0.139], [8.103, 10.672, 9.555], [3.053, 9.121, 6.904], [9.144, 9.007, 2.356], [3.905, 10.554, 0.789], [2.652, 0.015, 9.412], [6.217, 3.868, 9.248], [8.694, 4.227, 10.002], [6.535, 2.81, 6.715], [1.065, 6.059, 6.275], [5.043, 2.122, 4.79], [8.84, 1.782, 5.882], [4.918, 8.514, 2.345], [6.675, 0.29, 6.06], [7.752, 2.253, 0.552], [6.888, 1.677, 3.001], [9.064, 8.297, 9.024], [1.399, 8.61, 4.956], [1.777, 3.727, 6.182], [6.764, 10.788, 0.99], [2.379, 0.247, 4.973], [1.363, 0.861, 7.438], [2.308, 2.865, 0.979], [3.276, 6.392, 7.399], [3.731, 3.807, 8.398], [8.027, 4.734, 7.498], [5.4, 10.373, 9.55], [2.615, 6.363, 4.228], [4.376, 1.084, 7.069], [8.991, 10.241, 7.139], [2.842, 7.153, 1.871], [8.993, 7.068, 0.569], [10.125, 3.299, 1.024], [9.099, 0.699, 2.187], [7.832, 4.525, 1.744], [9.993, 4.19, 5.851], [6.944, 8.532, 10.581], [7.323, 6.306, 9.441], [4.49, 1.874, 10.014], [1.13, 4.482, 9.109], [4.809, 0.109, 3.21], [0.226, 10.503, 3.514], [4.601, 2.548, 2.196], [8.661, 10.321, 4.55], [10.766, 10.29, 9.15], [4.404, 7.693, 4.926], [7.567, 4.429, 4.416], [3.347, 4.81, 2.522], [0.028, 7.103, 2.475], [0.696, 4.7, 3.826], [1.138, 5.209, 0.821], [0.724, 1.852, 9.842], [8.365, 6.627, 3.138], [5.854, 5.834, 2.972], [2.571, 9.655, 2.799]], "Si": [[4.093, 0.309, 10.143], [5.298, 1.624, 3.295], [5.651, 1.563, 6.191], [1.626, 9.966, 4.065], [3.667, 3.634, 1.492], [7.399, 5.342, 3.064], [6.788, 10.113, 10.351], [7.635, 1.123, 1.683], [9.255, 9.885, 8.696], [9.509, 10.326, 3.184], [1.134, 0.541, 9.004], [8.301, 0.24, 5.924], [4.735, 3.421, 9.636], [9.327, 7.442, 2.119], [8.114, 7.528, 10.112], [4.072, 9.903, 2.245], [8.58, 3.617, 0.656], [7.522, 4.776, 9.018], [0.626, 4.688, 5.43]], "Ta": [[0.845, 3.502, 10.816], [8.18, 3.592, 5.99], [2.737, 7.505, 5.873], [1.507, 5.93, 2.522], [4.272, 6.884, 3.141], [2.3, 4.78, 7.673]], "Ti": [[2.863, 0.102, 6.71]]}}, "structure_relaxed_by_dft": {"cubic_cell_side_angstrom": 10.834, "positions_angstrom": {"O": [[4.457, 4.234, 0.17], [8.057, 10.665, 9.523], [2.953, 9.132, 6.891], [9.065, 8.994, 2.376], [3.892, 10.603, 0.765], [2.647, 0.064, 9.366], [6.282, 3.851, 9.246], [8.747, 4.251, 10.057], [6.536, 2.817, 6.667], [1.123, 6.04, 6.303], [5.02, 2.073, 4.797], [8.843, 1.768, 5.899], [4.873, 8.504, 2.303], [6.684, 0.291, 6.113], [7.782, 2.241, 0.548], [6.828, 1.679, 2.964], [9.1, 8.322, 9.07], [1.424, 8.543, 4.843], [1.801, 3.708, 6.245], [6.727, 10.793, 0.953], [2.362, 0.192, 4.951], [1.289, 0.787, 7.382], [2.322, 2.925, 0.865], [3.323, 6.398, 7.385], [3.769, 3.836, 8.444], [8.136, 4.667, 7.544], [5.368, 10.334, 9.522], [2.709, 6.277, 4.264], [4.364, 1.064, 7.068], [9.031, 10.241, 7.156], [2.774, 7.223, 1.977], [8.958, 7.054, 0.598], [10.171, 3.265, 1.028], [9.051, 0.677, 2.21], [7.858, 4.494, 1.788], [10.033, 4.171, 5.829], [6.946, 8.525, 10.576], [7.366, 6.314, 9.406], [4.539, 1.865, 9.995], [1.151, 4.633, 9.116], [4.794, 0.068, 3.205], [0.188, 10.476, 3.517], [4.494, 2.512, 2.223], [8.635, 10.311, 4.581], [10.738, 10.363, 9.22], [4.373, 7.807, 4.889], [7.576, 4.388, 4.433], [3.327, 4.858, 2.446], [10.824, 7.1, 2.498], [0.749, 4.712, 3.857], [1.113, 5.237, 0.854], [0.767, 1.95, 9.734], [8.351, 6.608, 3.176], [5.855, 5.812, 3.015], [2.523, 9.718, 2.718]], "Si": [[4.083, 0.312, 10.105], [5.246, 1.595, 3.295], [5.642, 1.55, 6.206], [1.607, 9.926, 4.017], [3.675, 3.653, 1.47], [7.392, 5.315, 3.105], [6.758, 10.098, 10.323], [7.6, 1.106, 1.671], [9.259, 9.907, 8.721], [9.467, 10.31, 3.206], [1.122, 0.578, 8.969], [8.3, 0.227, 5.962], [4.792, 3.417, 9.646], [9.29, 7.431, 2.146], [8.13, 7.538, 10.121], [4.037, 9.903, 2.205], [8.621, 3.596, 0.696], [7.586, 4.768, 9.044], [0.679, 4.67, 5.46]], "Ta": [[0.846, 3.582, 10.761], [8.221, 3.569, 6.009], [2.738, 7.514, 5.858], [1.489, 5.955, 2.546], [4.269, 6.894, 3.158], [2.347, 4.815, 7.685]], "Ti": [[2.828, 0.102, 6.674]]}}, "run_times": ["a learned potential's quench at 7 K/ps in LAMMPS, 4 melts to a run, 4 runs (399 to 400 atoms): 2,515 to 4,075 s each on 4 vCPUs (AMD EPYC, Intel Xeon).", "a learned potential's quench of 6 small cells in LAMMPS (80 atoms): 189 s on 4 vCPUs (AMD EPYC).", "r²SCAN relaxation, 6 runs (77 to 81 atoms): 26 to 129 s each on 16 vCPUs (AMD EPYC, Intel Xeon).", "r²SCAN single point, 6 runs (77 to 81 atoms): 8 to 14 s each on 16 vCPUs (Intel Xeon).", "HSE06 single point, 6 runs (77 to 81 atoms): 19 to 45 s each on 16 vCPUs (Intel Xeon)."]}